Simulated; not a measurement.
{"material": "P6₃/mmc Hf(10-10) on C2/c LuNbO₄(010)", "family": "metals on semiconductors and insulators", "design": {"substrate": "LuNbO4", "film": "Hf", "fit": 1}, "method": "One abrupt interface between two stoichiometric slabs in vacuum, at 0 K, with the film strained to the substrate. Indices are on the axes of each space group's standard setting. Each crystal was relaxed beforehand in r²SCAN+rVV10 in VASP. The learned potential PET-MAD ranked its faces and endings, and with D3 chose the arrangement, and but for magnetic metals and some other magnets set the film's thinning and inner displacements and each slab's far face, which DFT holds as they are. r²SCAN+rVV10 in our DFT code (PAW, 480 eV, dipole correction) relaxed up to 6 Å on each side of the interface, and the same atoms of each slab alone, for up to three pairs of endings. The values are those of the pair with the highest work of separation less the cost of its two cuts, which is the potential's less what the bare slabs gain in DFT. Band edges are those of the unstrained bulk crystals in HSE06, plus any spin–orbit shift from r²SCAN in VASP, lined up by the atoms' potentials in each slab's middle, and followed to the interface along any field there.", "check_against_measurements": {"summary": "The barriers were compared with published measurements on 249 pairs, whatever face was measured and with a pair's two barriers related by its measured gap, and were 0.45 eV off for electrons and 0.53 for holes (root mean square), with the largest misses on wide gaps. Their differences between two substrates under one metal beat predicting none, though for electrons only narrowly without the gaps of over 5 eV, but those between two metals on one substrate didn't: they were 0.44 eV off against 0.38, though 70% of those measured at 0.2 eV or more had the right sign. The works were compared with those of 62 pairs, mostly from liquid drops on ceramics or glass and then raised by 28% (the median by which the solid metals' calculated surface energies exceed their liquids' measured surface tensions), and were 0.76 J/m² too high on average, most of all on nitrides, SiC and diamond, and their differences were worse than predicting none (1.04 against 0.54 J/m²). The dipole is unchecked. Where two metals' barriers were calculated to differ by 0.65 eV or more, the measured difference was typically a third of that, so a ranking of metals is the calculation's, and may not hold in real contacts. The 25 electron barriers that were calculated at 0.6 eV or less, with 1.5 eV or more for holes, were 0.5 eV too low on average. About a fifth of the library was added after this comparison: most of its magnets, ordered alloys and semimetals, every crystal of over 24 atoms, and those with Pr, Nd or a noble gas. Eleven electron barriers with those metals, seven of them Cr's, were then 0.77 eV off, or 0.43 without Cr on BN, which was 2.2 eV too low. Three more were stopped unfinished.", "properties": {"electron barrier": {"bar": "missed, with an error in a change of substrate of 0.63 eV, against a bar of 0.40 and 1.31 for predicting no change", "least_change_taken_as_resolved": "0.65 eV"}, "hole barrier": {"bar": "missed, with an error in a change of substrate of 0.80 eV, against a bar of 0.40 and 1.71 for predicting no change", "least_change_taken_as_resolved": "0.8 eV"}}, "failed": {"a barrier's change between two metals on one substrate": "an error of 0.44 eV, against a bar of 0.40 and 0.38 for predicting no change", "work of separation": "an error in a change of 1.04 J/m², against a bar of 0.45 and 0.54 for predicting no change"}}, "known_limit": "Against measurements of liquid metals on crystals with a gap, this method's works of separation did worse than predicting no change. They are those of ideal, clean faces, and can be many times the measured ones, above all on diamond, SiC and nitrides. Where our DFT code holds a lanthanide's 4f shell in the core, it uses pslibrary's PAW files with an added f projector. That projector was set by agreement with VASP, so a repeat in VASP isn't wholly independent.", "warnings": ["The 4f electrons of Lu are held in the core, as for a trivalent atom, by pslibrary's PAW files with an added f projector that was set by agreement with VASP.", "Nothing tests how far the two crystals would react in time, or whether this interface could be grown. Other faces, endings or oxygen contents can give very different values."], "substrate": {"formula": "LuNbO4", "space_group": "C2/c", "lattice_lengths_A": [6.954, 10.71, 5.019], "face": "(010)", "cells_in_the_ending": 1, "outer_planes_before_relaxing": "O₂, LuNb at 1.0 Å, O₂ at 1.9 Å, O₂ at 2.6 Å", "on_the_relaxed_bare_face": "each element's outermost atom lies at a depth of 0.0 Å for O, 1.0 Å for Lu and 1.0 Å for Nb", "hse06_gap_eV": 5.2, "r2scan_rvv10_gap_without_spin_orbit_coupling_eV": 4.1, "spin_orbit_coupling_included": true, "bare_ionisation_energy_eV": 8.67, "bare_electron_affinity_eV": 3.46}, "film": {"formula": "Hf", "space_group": "P6_3/mmc", "lattice_lengths_A": [3.183, 3.183, 5.022], "face": "(10-10)", "cells_in_the_ending": 1, "outer_planes_before_relaxing": "Hf, Hf at 0.9 Å, Hf at 2.8 Å", "note": "The lattice lengths are the unstrained crystal's, and the bare levels the strained film's.", "bare_work_function_eV": 3.92}, "fit": "5 cells of Hf(10-10) on 3 of LuNbO₄(010), with [0001] along [001], in 77.6 Å² and 194 atoms; the film is strained by +2.1% and −5.0% in the plane and +1.0% along its normal", "values": {"electron_barrier_eV": 0.63, "hole_barrier_eV": 4.57, "work_of_separation_J_per_m2": 1.99, "shortest_distance_across_A": 2.04, "interface_dipole_eV": -0.17}, "standard_errors": {}, "definitions": {"electron_barrier_eV": "The substrate's conduction edge less the Fermi level.", "hole_barrier_eV": "The Fermi level less the substrate's valence edge.", "work_of_separation_J_per_m2": "The energy to part the interface into two relaxed slabs, with the film still strained.", "shortest_distance_across_A": "The shortest distance between an atom of the substrate and one of the film.", "interface_dipole_eV": "How far joining raises the film's levels against the substrate's, from where a common vacuum level puts them."}, "search": ["the learned potential PET-MAD, with D3's dispersion, relaxed 32 placings, and has a work of separation of 2.15 J/m² for this one", "LuNbO₄ ends, before relaxing and in one cell of its face, in O₂, LuNb at 1.0 Å, O₂ at 1.9 Å, O₂ at 2.6 Å", "Hf ends, before relaxing and in one cell of its face, in Hf, Hf at 0.9 Å, Hf at 2.8 Å"], "other_endings": [], "bonding": "shortest distance across 2.04 Å (Hf–O, the film's atom first); contacts within 1.17 times their covalent radii and 0.7 Å of both atoms' shortest: Hf–O 15.5 per nm² at 2.04–2.55 Å, Hf–Nb 2.6 per nm² at 2.72–2.73 Å, Hf–Lu 2.6 per nm² at 3.75–3.87 Å", "structure": {"cell_A": [[5.019, 0.0, 0.0], [1.038, 15.452, 0.0], [0.0, 0.0, 48.0]], "symbols": "O O Lu Nb O O O O Nb Lu O O O O Lu Nb O O O O Nb Lu O O O O Lu Nb O O O O Nb Lu O O O O Lu Nb O O O O Nb Lu O O O O Lu Nb O O O O Nb Lu O O O O Lu Nb O O O O Nb Lu O O O O Lu Nb O O O O Nb Lu O O O O Lu Nb O O O O Nb Lu O O O O Lu Nb O O O O Nb Lu O O O O Lu Nb O O O O Nb Lu O O O O Lu Nb O O O O Nb Lu O O O O Lu Nb O O O O Nb Lu O O Hf Hf Hf Hf Hf Hf Hf Hf Hf Hf Hf Hf Hf Hf Hf Hf Hf Hf Hf Hf Hf Hf Hf Hf Hf Hf Hf Hf Hf Hf Hf Hf Hf Hf Hf Hf Hf Hf Hf Hf Hf Hf Hf Hf Hf Hf Hf Hf Hf Hf", "substrate_atoms": 144, "positions_from_the_learned_potential_A": [[5.15, 4.06, 6.82], [2.73, 1.11, 6.81], [1.42, 2.58, 7.81], [3.76, 0.01, 7.85], [2.89, 3.91, 8.68], [4.99, 1.25, 8.69], [2.43, 1.31, 9.49], [0.43, 3.85, 9.49], [1.26, 0.0, 10.27], [3.94, 2.58, 10.5], [5.07, 0.86, 11.38], [2.81, 4.29, 11.38], [2.64, 1.71, 12.22], [5.24, 3.44, 12.22], [3.76, -0.0, 13.13], [1.43, 2.58, 13.33], [0.28, 1.28, 14.17], [2.57, 3.87, 14.17], [5.08, 3.87, 14.85], [2.79, 1.28, 14.85], [3.94, 2.58, 15.68], [1.25, -0.0, 15.88], [2.73, 3.44, 16.79], [0.13, 1.71, 16.79], [0.3, 4.28, 17.58], [2.55, 0.87, 17.58], [1.43, 2.58, 18.49], [3.76, -0.0, 18.69], [2.96, 3.86, 19.52], [4.91, 1.29, 19.52], [2.4, 1.29, 20.2], [0.45, 3.86, 20.2], [1.25, 0.0, 21.04], [3.94, 2.58, 21.24], [5.06, 0.87, 22.15], [2.81, 4.28, 22.15], [2.62, 1.73, 23.05], [0.23, 3.39, 23.04], [4.09, 5.11, 23.78], [1.41, 2.55, 24.21], [0.15, 1.29, 25.08], [2.73, 3.8, 24.99], [0.34, 3.78, 25.7], [2.64, 1.31, 25.7], [3.89, 2.66, 26.39], [1.28, 0.03, 26.72], [3.48, 4.47, 27.54], [4.94, 1.54, 27.94], [5.5, 9.21, 6.82], [3.07, 6.26, 6.81], [1.77, 7.73, 7.81], [4.11, 5.16, 7.85], [3.24, 9.06, 8.68], [5.33, 6.4, 8.69], [2.77, 6.46, 9.49], [0.78, 9.0, 9.49], [1.6, 5.15, 10.27], [4.28, 7.73, 10.5], [5.41, 6.01, 11.38], [3.16, 9.44, 11.38], [2.99, 6.86, 12.22], [5.58, 8.59, 12.22], [4.11, 5.15, 13.13], [1.77, 7.73, 13.33], [0.63, 6.43, 14.17], [2.92, 9.02, 14.17], [5.43, 9.02, 14.85], [3.14, 6.43, 14.85], [4.28, 7.73, 15.68], [1.6, 5.15, 15.88], [3.07, 8.59, 16.79], [0.48, 6.86, 16.79], [0.65, 9.43, 17.58], [2.9, 6.02, 17.58], [1.77, 7.73, 18.49], [4.11, 5.15, 18.69], [3.31, 9.01, 19.52], [5.26, 6.44, 19.52], [2.75, 6.44, 20.2], [0.8, 9.01, 20.2], [1.6, 5.15, 21.04], [4.28, 7.73, 21.24], [5.41, 6.02, 22.15], [3.16, 9.43, 22.15], [2.99, 6.84, 22.89], [5.58, 8.6, 22.9], [4.46, 10.34, 23.78], [1.77, 7.71, 23.96], [0.53, 6.45, 24.83], [3.02, 8.95, 24.81], [5.59, 8.98, 25.47], [2.98, 6.45, 25.46], [4.29, 7.71, 26.05], [1.61, 5.21, 26.64], [3.39, 8.75, 27.39], [5.24, 6.77, 27.43], [5.84, 14.36, 6.82], [3.42, 11.41, 6.81], [2.12, 12.88, 7.81], [4.45, 10.31, 7.85], [3.58, 14.21, 8.68], [5.68, 11.55, 8.69], [3.12, 11.61, 9.49], [1.13, 14.15, 9.49], [1.95, 10.3, 10.27], [4.63, 12.88, 10.5], [5.76, 11.17, 11.38], [3.5, 14.59, 11.38], [3.33, 12.01, 12.22], [5.93, 13.74, 12.22], [4.46, 10.3, 13.13], [2.12, 12.88, 13.33], [0.97, 11.59, 14.17], [3.27, 14.17, 14.17], [5.78, 14.17, 14.85], [3.48, 11.59, 14.85], [4.63, 12.88, 15.68], [1.95, 10.3, 15.88], [3.42, 13.74, 16.79], [0.82, 12.01, 16.79], [0.99, 14.58, 17.58], [3.24, 11.17, 17.58], [2.12, 12.88, 18.49], [4.46, 10.3, 18.69], [3.66, 14.16, 19.52], [5.6, 11.59, 19.52], [3.09, 11.59, 20.2], [1.15, 14.16, 20.2], [1.95, 10.3, 21.04], [4.63, 12.88, 21.24], [5.75, 11.17, 22.15], [3.5, 14.58, 22.15], [3.31, 12.05, 22.99], [0.93, 13.74, 23.1], [3.75, 0.03, 23.85], [2.15, 12.89, 24.18], [0.89, 11.6, 24.98], [3.49, 14.08, 25.01], [1.06, 14.0, 25.84], [3.33, 11.54, 25.6], [4.66, 12.75, 26.35], [1.94, 10.24, 26.59], [3.89, 14.13, 27.68], [5.27, 11.13, 27.73], [1.22, 1.61, 41.19], [3.62, 0.06, 40.23], [1.11, 0.07, 38.49], [4.54, 13.97, 37.46], [1.21, 1.62, 35.68], [3.61, 0.07, 34.69], [1.09, 0.07, 32.94], [4.47, 13.99, 31.88], [1.36, 1.6, 29.85], [3.69, 0.09, 29.02], [1.42, 4.7, 41.19], [3.83, 3.16, 40.23], [1.31, 3.16, 38.49], [3.71, 1.61, 37.46], [1.41, 4.71, 35.68], [3.82, 3.16, 34.69], [1.31, 3.15, 32.93], [3.78, 1.59, 31.81], [1.35, 4.65, 30.32], [3.85, 3.15, 29.11], [1.63, 7.79, 41.19], [4.04, 6.25, 40.23], [1.52, 6.25, 38.49], [3.92, 4.7, 37.46], [1.62, 7.8, 35.68], [4.03, 6.25, 34.69], [1.51, 6.28, 32.92], [3.88, 4.7, 31.89], [1.65, 7.78, 30.12], [4.11, 6.09, 29.03], [1.84, 10.88, 41.19], [4.24, 9.34, 40.23], [1.73, 9.34, 38.49], [4.13, 7.79, 37.46], [1.83, 10.89, 35.68], [4.23, 9.34, 34.69], [1.74, 9.33, 32.86], [4.15, 7.79, 31.72], [1.95, 10.96, 30.13], [4.3, 9.51, 29.05], [2.05, 13.97, 41.19], [4.45, 12.43, 40.23], [1.94, 12.43, 38.49], [4.34, 10.88, 37.46], [2.04, 13.98, 35.68], [4.44, 12.43, 34.69], [1.94, 12.44, 32.93], [4.4, 10.92, 31.84], [1.92, 14.05, 30.28], [4.4, 12.52, 29.08]], "relaxed_positions_A": [[5.15, 4.06, 6.82], [2.73, 1.11, 6.81], [1.42, 2.58, 7.81], [3.76, 0.01, 7.85], [2.89, 3.91, 8.68], [4.99, 1.25, 8.69], [2.43, 1.31, 9.49], [0.43, 3.85, 9.49], [1.26, 0.0, 10.27], [3.94, 2.58, 10.5], [5.07, 0.86, 11.38], [2.81, 4.29, 11.38], [2.64, 1.71, 12.22], [5.24, 3.44, 12.22], [3.76, 0.0, 13.13], [1.43, 2.58, 13.33], [0.28, 1.28, 14.17], [2.57, 3.87, 14.17], [5.08, 3.87, 14.85], [2.79, 1.28, 14.85], [3.94, 2.58, 15.68], [1.25, 0.0, 15.88], [2.73, 3.44, 16.79], [0.13, 1.71, 16.79], [0.3, 4.28, 17.58], [2.55, 0.87, 17.58], [1.43, 2.58, 18.49], [3.76, 0.0, 18.69], [2.96, 3.86, 19.52], [4.91, 1.29, 19.52], [2.4, 1.29, 20.2], [0.45, 3.86, 20.2], [1.25, 0.0, 21.04], [3.94, 2.58, 21.24], [5.06, 0.87, 22.15], [2.81, 4.28, 22.15], [2.64, 1.71, 22.98], [0.22, 3.41, 22.95], [4.09, 5.09, 23.8], [1.41, 2.55, 24.12], [0.2, 1.3, 24.98], [2.65, 3.82, 24.92], [0.25, 3.85, 25.57], [2.68, 1.29, 25.62], [3.88, 2.67, 26.35], [1.28, 0.04, 26.63], [3.38, 4.45, 27.46], [4.92, 1.46, 27.79], [5.5, 9.21, 6.82], [3.07, 6.26, 6.81], [1.77, 7.73, 7.81], [4.11, 5.16, 7.85], [3.24, 9.06, 8.68], [5.33, 6.4, 8.69], [2.77, 6.46, 9.49], [0.78, 9.0, 9.49], [1.6, 5.15, 10.27], [4.28, 7.73, 10.5], [5.41, 6.01, 11.38], [3.16, 9.44, 11.38], [2.99, 6.86, 12.22], [5.58, 8.59, 12.22], [4.11, 5.15, 13.13], [1.77, 7.73, 13.33], [0.63, 6.43, 14.17], [2.92, 9.02, 14.17], [5.43, 9.02, 14.85], [3.14, 6.43, 14.85], [4.28, 7.73, 15.68], [1.6, 5.15, 15.88], [3.07, 8.59, 16.79], [0.48, 6.86, 16.79], [0.65, 9.43, 17.58], [2.9, 6.02, 17.58], [1.77, 7.73, 18.49], [4.11, 5.15, 18.69], [3.31, 9.01, 19.52], [5.26, 6.44, 19.52], [2.75, 6.44, 20.2], [0.8, 9.01, 20.2], [1.6, 5.15, 21.04], [4.28, 7.73, 21.24], [5.41, 6.02, 22.15], [3.16, 9.43, 22.15], [3.0, 6.83, 22.85], [5.57, 8.61, 22.86], [4.48, 10.36, 23.8], [1.78, 7.72, 23.92], [0.52, 6.47, 24.76], [3.04, 8.97, 24.74], [5.63, 9.0, 25.42], [2.94, 6.45, 25.41], [4.29, 7.72, 25.99], [1.57, 5.2, 26.54], [3.46, 8.82, 27.29], [5.1, 6.65, 27.33], [5.84, 14.36, 6.82], [3.42, 11.41, 6.81], [2.12, 12.88, 7.81], [4.45, 10.31, 7.85], [3.58, 14.21, 8.68], [5.68, 11.55, 8.69], [3.12, 11.61, 9.49], [1.13, 14.15, 9.49], [1.95, 10.3, 10.27], [4.63, 12.88, 10.5], [5.76, 11.17, 11.38], [3.5, 14.59, 11.38], [3.33, 12.01, 12.22], [5.93, 13.74, 12.22], [4.46, 10.3, 13.13], [2.12, 12.88, 13.33], [0.97, 11.59, 14.17], [3.27, 14.17, 14.17], [5.78, 14.17, 14.85], [3.48, 11.59, 14.85], [4.63, 12.88, 15.68], [1.95, 10.3, 15.88], [3.42, 13.74, 16.79], [0.82, 12.01, 16.79], [0.99, 14.58, 17.58], [3.24, 11.17, 17.58], [2.12, 12.88, 18.49], [4.46, 10.3, 18.69], [3.66, 14.16, 19.52], [5.6, 11.59, 19.52], [3.09, 11.59, 20.2], [1.15, 14.16, 20.2], [1.95, 10.3, 21.04], [4.63, 12.88, 21.24], [5.75, 11.17, 22.15], [3.5, 14.58, 22.15], [3.33, 12.03, 22.95], [0.92, 13.74, 23.01], [3.77, 0.01, 23.89], [2.16, 12.9, 24.13], [0.96, 11.59, 24.94], [3.42, 14.11, 24.94], [0.97, 14.11, 25.7], [3.41, 11.54, 25.56], [4.7, 12.77, 26.35], [1.98, 10.27, 26.53], [3.84, 14.18, 27.58], [5.39, 11.08, 27.79], [1.16, 1.61, 41.1], [3.56, 0.07, 40.14], [1.05, 0.07, 38.41], [4.49, 13.98, 37.37], [1.15, 1.62, 35.6], [3.55, 0.07, 34.61], [1.02, 0.07, 32.85], [4.44, 14.0, 31.84], [1.29, 1.58, 29.72], [3.67, 0.08, 28.92], [1.36, 4.7, 41.1], [3.77, 3.16, 40.14], [1.26, 3.16, 38.41], [3.66, 1.62, 37.37], [1.36, 4.71, 35.6], [3.76, 3.16, 34.61], [1.25, 3.16, 32.84], [3.68, 1.59, 31.75], [1.33, 4.63, 30.24], [3.83, 3.12, 29.03], [1.57, 7.8, 41.1], [3.98, 6.25, 40.14], [1.46, 6.25, 38.41], [3.86, 4.71, 37.37], [1.56, 7.8, 35.6], [3.97, 6.25, 34.61], [1.46, 6.27, 32.84], [3.83, 4.68, 31.79], [1.58, 7.79, 30.12], [3.98, 6.08, 28.99], [1.78, 10.89, 41.1], [4.18, 9.34, 40.14], [1.67, 9.34, 38.41], [4.07, 7.8, 37.37], [1.77, 10.89, 35.6], [4.18, 9.34, 34.61], [1.67, 9.33, 32.77], [4.07, 7.77, 31.7], [1.82, 10.98, 29.88], [4.26, 9.5, 29.04], [1.99, 13.98, 41.1], [4.39, 12.43, 40.14], [1.88, 12.43, 38.41], [4.28, 10.89, 37.37], [1.98, 13.98, 35.6], [4.38, 12.43, 34.61], [1.88, 12.44, 32.82], [4.32, 10.93, 31.76], [1.9, 14.06, 30.2], [4.35, 12.51, 29.05]], "largest_force_eV_per_A": 0.058}, "run_times": ["structure search with the learned potential PET-MAD and D3 (194 atoms): 528 s on 16 vCPUs (AMD EPYC).", "r²SCAN+rVV10 potentials and edges of a bulk crystal in our DFT code (12 atoms): 8 s on 16 vCPUs (AMD EPYC).", "HSE06 band edges of a bulk crystal in our DFT code (12 atoms): 42 s on 16 vCPUs (AMD EPYC).", "r²SCAN+rVV10 relaxation of a slab in our DFT code, 3 runs (144 to 194 atoms): 788 to 10,034 s each on 16 vCPUs (AMD EPYC).", "r²SCAN+rVV10 single point of a slab in our DFT code (194 atoms): 3,493 s on 60 vCPUs (Intel Xeon).", "r²SCAN+rVV10 single point of a slab in our DFT code (144 atoms): 302 s on 16 vCPUs (AMD EPYC).", "r²SCAN+rVV10 relaxation of a slab in our DFT code (50 atoms): 122 s on 16 vCPUs (AMD EPYC).", "r²SCAN+rVV10 single point of a slab in our DFT code (50 atoms): 72 s on 16 vCPUs (AMD EPYC)."]}